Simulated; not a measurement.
{"formula": "AgCr4SnSe8", "space_group": "F-43m", "property": "orbital make-up of the electronic states", "method": {"name": "r²SCAN, with Löwdin's projections of the states", "program": "our DFT code", "known_error": "In our tests on 61 crystals, our DFT code and VASP agreed within 0.05 eV on a centre and 1 point on a share nine times in ten, but another choice of orbitals often changes a share by 10 to 60% of itself, and typically moves a centre by 0.1 eV, or by 0.3 for an early metal's d and 0.7 for a metal's p."}, "notes": ["Our DFT code projects the states on free atoms' orbitals, made orthogonal by Löwdin's method, and our own script averages over energy, so counts and shares are approximate.", "A shell's centre is the mean energy of the middle 80% of its filled states, over all its element's atoms, and its marks are the means around their 10% and 90% points. Its count includes its share of the bonds, so a formally empty shell has one too.", "Energies are from the Fermi level, and states are counted down to −12 eV, or −17 for Cr 3d, Sn 5s, Sn 5p and Se 4p. A shell may have gaps between its marks, so its centre is a mean and needn't be a level. Weight in a distant band can pull a mark far out, and the centre too.", "Densities of states are of both spins, and are converged to about 5%, except beside narrow peaks and in dips. Those at the Fermi level are averaged over about 0.1 eV, so beside a steep edge they take in its tail.", "The rest of the states lies in shells that aren't named, such as most elements' outer s, or in no orbital, as between the atoms. Most metals' empty p shells aren't projected on, so their neighbours' counts and shares take in part of that weight.", "These states are calculated without spin–orbit coupling, which would split Se 4p and Sn 5p.", "The remaining notes are on the crystal's structure and ground state.", "Without a U, r²SCAN can turn an insulating sulfide or selenide with moments into a metal, as r²SCAN did GaV₄S₈ in our tests, though most such metals had no gap in HSE06 either.", "r²SCAN can give a metal moments that are too large, or that the real one lacks, and can choose the wrong order."], "values": {"filled_shells": {"Ag 4d": {"electrons_per_atom": 9.8, "centre_eV": -4.19, "lower_mark_eV": -5.3, "upper_mark_eV": -2.4}, "Cr 3d": {"electrons_per_atom": 4.7, "centre_eV": -2.78, "lower_mark_eV": -5.2, "upper_mark_eV": -1.6}, "Sn 5s": {"electrons_per_atom": 1.6, "centre_eV": -7.43, "lower_mark_eV": -12.3, "upper_mark_eV": -1.2}, "Sn 5p": {"electrons_per_atom": 1.9, "centre_eV": null, "lower_mark_eV": null, "upper_mark_eV": -2.0}, "Se 4p": {"electrons_per_atom": 4.6, "centre_eV": -3.65, "lower_mark_eV": -5.7, "upper_mark_eV": -1.6}}, "states_at_the_fermi_level_per_eV_per_atom": 0.27, "mean_states_per_eV_per_atom_in_ranges_from_the_fermi_level": {"−1.5 to 0 eV": 0.27, "−0.3 to 0 eV": 0.16, "0 to 0.3 eV": 0.22, "0 to 1.5 eV": 0.43}, "shares_at_the_fermi_level_percent": {"Se 4p": 37, "Cr 3d": 36, "Sn 5s": 14, "Sn 5p": 2, "Ag 4d": 1, "the rest": 10}, "states_at_the_fermi_level_per_eV_per_atom_of_its_element": {"Ag 4d": 0.021, "Cr 3d": 0.34, "Sn 5s": 0.53, "Sn 5p": 0.075, "Se 4p": 0.17}}, "structure": {"cell": {"a": 10.845}, "sites": [["Ag", "4a", 0, 0, 0], ["Cr", "16e", 0.6296, 0.6296, 0.6296], ["Sn", "4c", 0.25, 0.25, 0.25], ["Se", "16e", 0.3917, 0.3917, 0.3917], ["Se", "16e", 0.8612, 0.8612, 0.8612]], "relaxed_in": "r²SCAN", "starting_structure": "a guess, made by putting other elements into another crystal's structure, and relaxing or resizing it with learned potentials"}, "ground_state": {"method": "r²SCAN", "program": "our DFT code", "energy_above_hull_meV_per_atom": 5, "magnetic_order": "ferromagnetic"}, "notes_on_the_results": {"notes": ["Part of Sn 5p lies far down, among the s bands, which pull its lower mark down to −13.8 eV, and can pull its centre too, which comes out at −5.45 eV, so neither is given as a value.", "Within 1.5 eV of the Fermi level the density of states, per eV and atom and averaged over about 0.1 eV, is highest (1.03) at the upper end of that range. Within 1.5 eV of the Fermi level it is lowest (0.028) at −0.65 eV."]}, "run_times": {"this_property": ["Our DFT code, r²SCAN single point with density of states (14 atoms, 6×6×6 k-mesh, 11×11×11 k-mesh for the density of states, spin-polarised): 62 s on 16 vCPUs (AMD EPYC)."]}}